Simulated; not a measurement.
{"material": "F-43m InP(110) on F-43m HoAuSn(110)", "family": "junctions of semiconductors and insulators", "design": {"substrate": "HoAuSn", "film": "InP", "fit": 1}, "method": "One abrupt interface between two stoichiometric slabs in vacuum, at 0 K, with the film strained to the substrate. Indices are on the axes of each space group's standard setting. Each crystal was relaxed beforehand in r²SCAN+rVV10 in VASP. The learned potential PET-MAD ranked its faces and endings, and with D3 chose the arrangement, and but for magnetic metals and some other magnets set the film's thinning and inner displacements and each slab's far face, which DFT holds as they are. r²SCAN+rVV10 in our DFT code (PAW, 480 eV, dipole correction) relaxed up to 6 Å on each side of the interface, and the same atoms of each slab alone, for up to three pairs of endings. The values are those of the pair with the highest work of separation less the cost of its two cuts, which is the potential's less what the bare slabs gain in DFT. Band edges are those of the unstrained bulk crystals in HSE06, plus any spin–orbit shift from r²SCAN in VASP, lined up by the atoms' potentials in each slab's middle, and followed to the interface along any field there.", "check_against_measurements": {"summary": "The valence offsets were compared with published measurements on 103 pairs, whatever face was measured, and the conduction offsets on 40, many of them derived from measured gaps. They were 0.91 and 0.93 eV off (root mean square). Half of the valence offsets were within 0.38 eV, but 19 missed by over 1 eV, and the worst by 3.9 eV. Sorted afterwards, those with a face that is said to be made neutral by a partly filled plane, or with a warning of a field, did no better than predicting no change, and those with a gap of over 6 eV were about 1.2 eV off. The work and the dipole are unchecked. About a fifth of the library was added after this comparison: most of its magnets, ordered alloys and semimetals, every crystal of over 24 atoms, and those with Pr, Nd or a noble gas.", "properties": {"valence offset": {"bar": "missed, with a mean error in a change of 0.92 eV, against a bar of 0.35 and 1.76 for predicting no change", "least_change_taken_as_resolved": "0.95 eV"}, "conduction offset": {"bar": "missed, with a mean error in a change of 0.70 eV, against a bar of 0.35 and 1.42 for predicting no change", "least_change_taken_as_resolved": "0.95 eV"}}}, "known_limit": "Where our DFT code holds a lanthanide's 4f shell in the core, it uses pslibrary's PAW files with an added f projector. That projector was set by agreement with VASP, so a repeat in VASP isn't wholly independent. Our DFT code often warns that a k-mesh, which is shifted off Γ, lacks the crystal's symmetry. For 107 bulk crystals with that warning, the HSE06 gaps were within 0.1 eV of VASP's. Its effect on the slabs is untested.", "warnings": ["The 4f electrons of Ho are held in the core, as for a trivalent atom, by pslibrary's PAW files with an added f projector that was set by agreement with VASP.", "Nothing tests how far the two crystals would react in time, or whether this interface could be grown. Other faces, endings or oxygen contents can give very different values."], "caution": "Some of these results are doubtful; see the notes after them.", "substrate": {"formula": "HoAuSn", "space_group": "F-43m", "lattice_lengths_A": [6.638, 6.638, 6.638], "face": "(110)", "cells_in_the_ending": 1, "outer_planes_before_relaxing": "HoAuSn, HoAuSn at 2.3 Å", "on_the_relaxed_bare_face": "each element's outermost atom lies at a depth of 0.0 Å for Sn, 0.2 Å for Ho and 0.3 Å for Au", "hse06_gap_eV": 0.04, "r2scan_rvv10_gap_without_spin_orbit_coupling_eV": 0.12, "spin_orbit_coupling_included": true, "bare_ionisation_energy_eV": 3.91, "bare_electron_affinity_eV": 3.87}, "film": {"formula": "InP", "space_group": "F-43m", "lattice_lengths_A": [5.886, 5.886, 5.886], "face": "(110)", "cells_in_the_ending": 1, "outer_planes_before_relaxing": "InP, InP at 2.1 Å", "on_the_relaxed_bare_face": "each element's outermost atom lies at a depth of 0.0 Å for P and 0.7 Å for In", "note": "The lattice lengths are the unstrained crystal's, and the bare levels the strained film's.", "hse06_gap_eV": 1.38, "r2scan_rvv10_gap_without_spin_orbit_coupling_eV": 1.06, "spin_orbit_coupling_included": true, "bare_ionisation_energy_eV": 5.55, "bare_electron_affinity_eV": 4.16}, "fit": "4 cells of InP(110) on 3 of HoAuSn(110), with [1-10] along [1-1-2], in 93.5 Å² and 178 atoms; the film is strained by −2.3% and −2.3% in the plane and +1.9% along its normal", "values": {"valence_offset_eV": -1.14, "conduction_offset_eV": 0.2, "work_of_separation_J_per_m2": 1.54, "shortest_distance_across_A": 2.56, "interface_dipole_eV": 0.49, "alignment": "straddling (type I), with the lower conduction edge in HoAuSn and the higher valence edge in HoAuSn"}, "standard_errors": {}, "definitions": {"valence_offset_eV": "The film's valence edge less the substrate's.", "conduction_offset_eV": "The film's conduction edge less the substrate's.", "work_of_separation_J_per_m2": "The energy to part the interface into two relaxed slabs, with the film still strained.", "shortest_distance_across_A": "The shortest distance between an atom of the substrate and one of the film.", "interface_dipole_eV": "How far joining raises the film's levels against the substrate's, from where a common vacuum level puts them."}, "search": ["the learned potential PET-MAD, with D3's dispersion, relaxed 32 placings, and has a work of separation of 1.45 J/m² for this one", "HoAuSn ends, before relaxing and in one cell of its face, in HoAuSn, HoAuSn at 2.3 Å", "InP ends, before relaxing and in one cell of its face, in InP, InP at 2.1 Å", "the potential has no spin, and was given Y in place of Ho"], "other_endings": [], "bonding": "shortest distance across 2.56 Å (P–Au, the film's atom first); contacts within 1.17 times their covalent radii and 0.7 Å of both atoms' shortest: P–Au 2.1 per nm² at 2.56–2.76 Å, P–Sn 1.1 per nm² at 2.68 Å, In–Au 2.1 per nm² at 2.73–2.77 Å, P–Ho 4.3 per nm² at 2.73–2.99 Å, In–Sn 4.3 per nm² at 2.96–3.25 Å, In–Ho 3.2 per nm² at 3.08–3.19 Å", "structure": {"cell_A": [[4.694, 6.638, 0.0], [-9.387, 6.638, 0.0], [0.0, 0.0, 60.48]], "symbols": "Ho Au Sn Ho Au Sn Ho Au Sn Ho Au Sn Ho Au Sn Ho Au Sn Ho Au Sn Ho Au Sn Ho Au Sn Ho Au Sn Ho Au Sn Ho Au Sn Ho Au Sn Ho Au Sn Ho Au Sn Ho Au Sn Ho Au Sn Ho Au Sn Ho Au Sn Ho Au Sn Ho Au Sn Ho Au Sn Ho Au Sn Ho Au Sn Ho Au Sn Ho Au Sn Ho Au Sn Ho Au Sn Ho Au Sn Ho Au Sn In P In P In P In P In P In P In P In P In P In P In P In P In P In P In P In P In P In P In P In P In P In P In P In P In P In P In P In P In P In P In P In P In P In P In P In P In P In P In P In P In P In P In P In P", "substrate_atoms": 90, "positions_from_the_learned_potential_A": [[-2.35, 9.98, 7.86], [-4.69, 8.17, 7.83], [-2.35, 6.6, 7.65], [-4.69, 6.66, 10.18], [-7.04, 5.0, 10.21], [-4.69, 9.98, 10.19], [-2.35, 9.96, 12.57], [-4.69, 8.3, 12.57], [-2.35, 6.64, 12.57], [-4.69, 6.64, 14.92], [-7.04, 4.98, 14.92], [-4.69, 9.96, 14.92], [-2.35, 9.96, 17.26], [-4.69, 8.3, 17.26], [-2.35, 6.64, 17.26], [-4.69, 6.64, 19.61], [-2.35, 11.62, 19.61], [-4.69, 9.96, 19.61], [-2.35, 9.96, 21.96], [-4.69, 8.3, 21.96], [-2.35, 6.64, 21.96], [-4.69, 6.64, 24.31], [-7.04, 4.98, 24.31], [-4.69, 9.96, 24.31], [-2.36, 9.99, 26.73], [-4.68, 8.29, 26.71], [-2.34, 6.64, 26.65], [-4.37, 6.75, 29.25], [-6.95, 5.06, 29.02], [-4.93, 10.04, 29.09], [2.34, 3.34, 7.86], [-0.0, 1.53, 7.83], [-7.04, 6.6, 7.65], [0.0, 0.02, 10.18], [2.35, 5.0, 10.21], [-0.0, 3.35, 10.19], [2.35, 3.32, 12.57], [0.0, 1.66, 12.57], [-7.04, 6.64, 12.57], [0.0, 0.0, 14.92], [2.35, 4.98, 14.92], [0.0, 3.32, 14.92], [2.35, 3.32, 17.26], [0.0, 1.66, 17.26], [-7.04, 6.64, 17.26], [0.0, 0.0, 19.61], [2.35, 4.98, 19.61], [0.0, 3.32, 19.61], [2.35, 3.32, 21.96], [0.0, 1.66, 21.96], [-7.04, 6.64, 21.96], [0.0, 0.0, 24.31], [2.35, 4.98, 24.31], [0.0, 3.32, 24.31], [-7.04, 9.94, 26.64], [0.0, 1.54, 26.72], [-7.0, 6.65, 26.75], [-0.11, 0.08, 29.26], [2.23, 5.01, 29.03], [0.01, 3.36, 28.82], [-2.35, 3.34, 7.86], [-0.0, 8.17, 7.83], [2.35, 6.6, 7.65], [0.0, 6.66, 10.18], [-2.35, 5.0, 10.21], [-4.69, 3.35, 10.19], [-2.35, 3.32, 12.57], [0.0, 8.3, 12.57], [2.35, 6.64, 12.57], [0.0, 6.64, 14.92], [-2.35, 4.98, 14.92], [-4.69, 3.32, 14.92], [-2.35, 3.32, 17.26], [0.0, 8.3, 17.26], [2.35, 6.64, 17.26], [-0.0, 6.64, 19.61], [-2.35, 4.98, 19.61], [-0.0, 9.96, 19.61], [-2.35, 3.32, 21.96], [0.0, 8.3, 21.96], [2.35, 6.64, 21.96], [-0.0, 6.64, 24.31], [-2.35, 4.98, 24.31], [-4.69, 3.32, 24.31], [-2.34, 3.27, 26.58], [-0.02, 8.32, 26.62], [2.31, 6.62, 26.7], [-0.12, 6.78, 29.03], [-2.28, 4.9, 28.94], [-4.6, 3.35, 28.97], [-0.56, 4.65, 52.16], [-3.05, 8.9, 52.83], [-2.07, 8.21, 50.55], [-2.03, 5.7, 50.43], [-0.88, 4.88, 48.31], [-3.19, 9.0, 48.37], [-2.08, 8.21, 46.23], [-2.04, 5.7, 46.23], [-0.9, 4.89, 44.11], [-3.21, 9.02, 44.11], [-2.08, 8.21, 41.98], [-2.04, 5.7, 41.98], [-0.9, 4.89, 39.86], [-3.21, 9.02, 39.86], [-2.08, 8.21, 37.74], [-2.04, 5.7, 37.74], [-0.84, 4.77, 35.72], [-3.19, 9.01, 35.61], [-1.95, 8.04, 33.62], [-2.06, 5.54, 33.69], [-1.16, 4.93, 31.43], [-2.87, 8.46, 31.35], [-5.25, 7.97, 52.16], [1.65, 5.58, 52.83], [2.62, 4.89, 50.55], [-6.73, 9.01, 50.43], [-5.58, 8.2, 48.31], [1.51, 5.68, 48.37], [2.62, 4.89, 46.23], [-6.73, 9.02, 46.23], [-5.6, 8.21, 44.11], [1.48, 5.7, 44.11], [2.62, 4.89, 41.98], [-6.73, 9.02, 41.98], [-5.6, 8.21, 39.86], [1.48, 5.7, 39.86], [2.62, 4.89, 37.74], [-6.73, 9.02, 37.74], [-5.59, 8.25, 35.64], [1.47, 5.75, 35.63], [2.49, 5.09, 33.42], [-6.76, 9.21, 33.57], [-5.47, 8.45, 31.61], [1.38, 5.91, 31.24], [1.79, 7.97, 52.16], [-5.39, 5.58, 52.83], [-4.42, 4.89, 50.55], [0.31, 9.01, 50.43], [1.46, 8.2, 48.31], [-5.53, 5.68, 48.37], [-4.42, 4.89, 46.23], [0.31, 9.02, 46.23], [1.44, 8.21, 44.11], [-5.56, 5.7, 44.11], [-4.42, 4.89, 41.98], [0.31, 9.02, 41.98], [1.44, 8.21, 39.86], [-5.56, 5.7, 39.86], [-4.42, 4.89, 37.74], [0.31, 9.02, 37.74], [1.48, 8.26, 35.64], [-5.62, 5.74, 35.64], [-4.52, 4.95, 33.52], [0.36, 9.07, 33.53], [1.37, 8.58, 31.25], [-5.73, 5.87, 31.45], [-2.9, 11.29, 52.16], [-0.7, 2.26, 52.83], [0.28, 1.57, 50.55], [-4.38, 12.33, 50.43], [-3.23, 11.52, 48.31], [-0.84, 2.36, 48.37], [0.27, 1.57, 46.23], [-4.39, 12.33, 46.23], [-3.25, 11.53, 44.11], [-0.87, 2.38, 44.11], [0.27, 1.57, 41.98], [-4.39, 12.33, 41.98], [-3.25, 11.53, 39.86], [-0.87, 2.38, 39.86], [0.27, 1.57, 37.74], [-4.39, 12.33, 37.74], [-3.3, 11.53, 35.6], [-0.78, 2.27, 35.55], [0.36, 1.5, 33.36], [-4.41, 12.24, 33.38], [-3.16, 10.98, 31.52], [-0.72, 2.23, 31.15]], "relaxed_positions_A": [[-2.35, 9.98, 7.86], [-4.69, 8.17, 7.83], [-2.35, 6.6, 7.65], [-4.69, 6.66, 10.18], [-7.04, 5.0, 10.21], [-4.69, 9.98, 10.19], [-2.35, 9.96, 12.57], [-4.69, 8.3, 12.57], [-2.35, 6.64, 12.57], [-4.69, 6.64, 14.92], [-7.04, 4.98, 14.92], [-4.69, 9.96, 14.92], [-2.35, 9.96, 17.26], [-4.69, 8.3, 17.26], [-2.35, 6.64, 17.26], [-4.69, 6.64, 19.61], [-2.35, 11.62, 19.61], [-4.69, 9.96, 19.61], [-2.35, 9.96, 21.96], [-4.69, 8.3, 21.96], [-2.35, 6.64, 21.96], [-4.69, 6.64, 24.31], [-7.04, 4.98, 24.31], [-4.69, 9.96, 24.31], [-2.33, 9.99, 26.72], [-4.67, 8.3, 26.69], [-2.34, 6.66, 26.61], [-4.32, 6.79, 29.25], [-6.9, 5.08, 28.98], [-4.96, 10.04, 29.04], [2.34, 3.34, 7.86], [-0.0, 1.53, 7.83], [-7.04, 6.6, 7.65], [0.0, 0.02, 10.18], [2.35, 5.0, 10.21], [-0.0, 3.35, 10.19], [2.35, 3.32, 12.57], [0.0, 1.66, 12.57], [-7.04, 6.64, 12.57], [0.0, 0.0, 14.92], [2.35, 4.98, 14.92], [0.0, 3.32, 14.92], [2.35, 3.32, 17.26], [0.0, 1.66, 17.26], [-7.04, 6.64, 17.26], [0.0, 0.0, 19.61], [2.35, 4.98, 19.61], [0.0, 3.32, 19.61], [2.35, 3.32, 21.96], [0.0, 1.66, 21.96], [-7.04, 6.64, 21.96], [0.0, 0.0, 24.31], [2.35, 4.98, 24.31], [0.0, 3.32, 24.31], [-7.04, 9.95, 26.62], [0.01, 1.57, 26.67], [-7.0, 6.67, 26.72], [-0.09, 0.08, 29.15], [2.24, 5.07, 28.94], [0.02, 3.39, 28.76], [-2.35, 3.34, 7.86], [-0.0, 8.17, 7.83], [2.35, 6.6, 7.65], [0.0, 6.66, 10.18], [-2.35, 5.0, 10.21], [-4.69, 3.35, 10.19], [-2.35, 3.32, 12.57], [0.0, 8.3, 12.57], [2.35, 6.64, 12.57], [0.0, 6.64, 14.92], [-2.35, 4.98, 14.92], [-4.69, 3.32, 14.92], [-2.35, 3.32, 17.26], [0.0, 8.3, 17.26], [2.35, 6.64, 17.26], [0.0, 6.64, 19.61], [-2.35, 4.98, 19.61], [0.0, 9.96, 19.61], [-2.35, 3.32, 21.96], [0.0, 8.3, 21.96], [2.35, 6.64, 21.96], [0.0, 6.64, 24.31], [-2.35, 4.98, 24.31], [-4.69, 3.32, 24.31], [-2.35, 3.26, 26.56], [-0.02, 8.32, 26.6], [2.31, 6.64, 26.65], [-0.1, 6.79, 29.0], [-2.27, 4.95, 28.84], [-4.58, 3.37, 28.95], [-0.57, 4.64, 52.11], [-3.06, 8.89, 52.78], [-2.08, 8.2, 50.5], [-2.05, 5.68, 50.38], [-0.9, 4.87, 48.26], [-3.2, 8.99, 48.32], [-2.09, 8.2, 46.18], [-2.05, 5.69, 46.18], [-0.92, 4.88, 44.06], [-3.23, 9.0, 44.06], [-2.09, 8.2, 41.94], [-2.05, 5.69, 41.94], [-0.92, 4.88, 39.81], [-3.23, 9.0, 39.81], [-2.09, 8.2, 37.69], [-2.05, 5.69, 37.69], [-0.87, 4.75, 35.66], [-3.19, 8.99, 35.55], [-1.95, 7.99, 33.55], [-2.1, 5.49, 33.62], [-1.2, 4.93, 31.35], [-2.9, 8.42, 31.3], [-5.26, 7.96, 52.11], [1.63, 5.57, 52.78], [2.61, 4.88, 50.5], [-6.74, 9.0, 50.38], [-5.59, 8.19, 48.26], [1.49, 5.67, 48.32], [2.6, 4.88, 46.18], [-6.75, 9.0, 46.18], [-5.61, 8.2, 44.06], [1.47, 5.69, 44.06], [2.6, 4.88, 41.94], [-6.75, 9.0, 41.94], [-5.61, 8.2, 39.81], [1.47, 5.69, 39.81], [2.6, 4.88, 37.69], [-6.75, 9.0, 37.69], [-5.59, 8.24, 35.58], [1.44, 5.75, 35.59], [2.46, 5.1, 33.37], [-6.78, 9.21, 33.52], [-5.53, 8.51, 31.5], [1.36, 5.89, 31.19], [1.78, 7.96, 52.11], [-5.41, 5.57, 52.78], [-4.43, 4.88, 50.5], [0.3, 9.0, 50.38], [1.45, 8.19, 48.26], [-5.55, 5.67, 48.32], [-4.44, 4.88, 46.18], [0.29, 9.0, 46.18], [1.43, 8.2, 44.06], [-5.57, 5.69, 44.06], [-4.44, 4.88, 41.94], [0.29, 9.0, 41.94], [1.43, 8.2, 39.81], [-5.57, 5.69, 39.81], [-4.44, 4.88, 37.69], [0.29, 9.0, 37.69], [1.47, 8.27, 35.59], [-5.64, 5.73, 35.59], [-4.57, 4.95, 33.42], [0.34, 9.07, 33.48], [1.37, 8.54, 31.21], [-5.81, 5.92, 31.36], [-2.92, 11.28, 52.11], [-0.71, 2.25, 52.78], [0.26, 1.56, 50.5], [-4.39, 12.32, 50.38], [-3.24, 11.51, 48.26], [-0.85, 2.35, 48.32], [0.26, 1.56, 46.18], [-4.4, 12.32, 46.18], [-3.26, 11.52, 44.06], [-0.88, 2.37, 44.06], [0.26, 1.56, 41.94], [-4.4, 12.32, 41.94], [-3.26, 11.52, 39.81], [-0.88, 2.37, 39.81], [0.26, 1.56, 37.69], [-4.4, 12.32, 37.69], [-3.32, 11.52, 35.54], [-0.78, 2.24, 35.49], [0.36, 1.48, 33.28], [-4.43, 12.22, 33.33], [-3.19, 10.95, 31.45], [-0.71, 2.2, 31.04]], "largest_force_eV_per_A": 0.017}, "notes_on_the_results": {"warnings": ["r²SCAN all but closes HoAuSn's gap, so its edges are less sure."]}, "run_times": ["structure search with the learned potential PET-MAD and D3 (178 atoms): 266 s on 16 vCPUs (AMD EPYC).", "r²SCAN+rVV10 potentials and edges of a bulk crystal in our DFT code, 2 runs (2 to 3 atoms): 5 to 13 s each on 16 vCPUs (AMD EPYC, Intel Xeon).", "HSE06 band edges of a bulk crystal in our DFT code (3 atoms): 20 s on 16 vCPUs (AMD EPYC).", "HSE06 band edges of a bulk crystal in our DFT code (2 atoms): 19 s on 16 vCPUs (Intel Xeon).", "r²SCAN+rVV10 relaxation of a slab in our DFT code, 3 runs (88 to 178 atoms): 99 to 764 s each on 16 vCPUs (Intel Xeon).", "r²SCAN+rVV10 single point of a slab in our DFT code, 3 runs (88 to 178 atoms): 54 to 542 s each on 16 vCPUs (Intel Xeon)."]}